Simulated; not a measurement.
{"material": "P4₂/nmc HfO₂(101) on Cmcm Al₂TiO₅(010)", "family": "junctions of semiconductors and insulators", "design": {"substrate": "Al2TiO5", "film": "HfO2 P4_2/nmc", "fit": 1}, "method": "One abrupt interface between two stoichiometric slabs in vacuum, at 0 K, with the film strained to the substrate. Indices are on the axes of each space group's standard setting. Each crystal was relaxed beforehand in r²SCAN+rVV10 in VASP. The learned potential PET-MAD ranked its faces and endings, and with D3 chose the arrangement, and but for magnetic metals and some other magnets set the film's thinning and inner displacements and each slab's far face, which DFT holds as they are. r²SCAN+rVV10 in our DFT code (PAW, 480 eV, dipole correction) relaxed up to 6 Å on each side of the interface, and the same atoms of each slab alone, for up to three pairs of endings. The values are those of the pair with the highest work of separation less the cost of its two cuts, which is the potential's less what the bare slabs gain in DFT. Band edges are those of the unstrained bulk crystals in HSE06, plus any spin–orbit shift from r²SCAN in VASP, lined up by the atoms' potentials in each slab's middle, and followed to the interface along any field there.", "check_against_measurements": {"summary": "The valence offsets were compared with published measurements on 103 pairs, whatever face was measured, and the conduction offsets on 40, many of them derived from measured gaps. They were 0.91 and 0.93 eV off (root mean square). Half of the valence offsets were within 0.38 eV, but 19 missed by over 1 eV, and the worst by 3.9 eV. Sorted afterwards, those with a face that is said to be made neutral by a partly filled plane, or with a warning of a field, did no better than predicting no change, and those with a gap of over 6 eV were about 1.2 eV off. The work and the dipole are unchecked. About a fifth of the library was added after this comparison: most of its magnets, ordered alloys and semimetals, every crystal of over 24 atoms, and those with Pr, Nd or a noble gas.", "properties": {"valence offset": {"bar": "missed, with a mean error in a change of 0.92 eV, against a bar of 0.35 and 1.76 for predicting no change", "least_change_taken_as_resolved": "0.95 eV"}, "conduction offset": {"bar": "missed, with a mean error in a change of 0.70 eV, against a bar of 0.35 and 1.42 for predicting no change", "least_change_taken_as_resolved": "0.95 eV"}}}, "known_limit": "Our DFT code often warns that a k-mesh, which is shifted off Γ, lacks the crystal's symmetry. For 107 bulk crystals with that warning, the HSE06 gaps were within 0.1 eV of VASP's. Its effect on the slabs is untested.", "warnings": ["Nothing tests how far the two crystals would react in time, or whether this interface could be grown. Other faces, endings or oxygen contents can give very different values."], "substrate": {"formula": "Al2TiO5", "space_group": "Cmcm", "lattice_lengths_A": [3.59, 9.327, 9.641], "face": "(010)", "cells_in_the_ending": 1, "outer_planes_before_relaxing": "O₂, Al₂ at 0.9 Å, TiO₂ at 1.3 Å, O₂ at 1.9 Å", "on_the_relaxed_bare_face": "each element's outermost atom lies at a depth of 0.0 Å for O, 1.0 Å for Ti and 1.1 Å for Al", "hse06_gap_eV": 4.72, "r2scan_rvv10_gap_without_spin_orbit_coupling_eV": 3.43, "spin_orbit_coupling_included": false, "bare_ionisation_energy_eV": 9.02, "bare_electron_affinity_eV": 4.3}, "film": {"formula": "HfO2", "space_group": "P4_2/nmc", "lattice_lengths_A": [3.564, 3.564, 5.152], "face": "(101)", "cells_in_the_ending": 1, "outer_planes_before_relaxing": "O₂, Hf₂ at 0.9 Å, O₂ at 1.6 Å, O₂ at 3.1 Å", "on_the_relaxed_bare_face": "each element's outermost atom lies at a depth of 0.0 Å for O and 0.9 Å for Hf", "note": "The lattice lengths are the unstrained crystal's, and the bare levels the strained film's.", "hse06_gap_eV": 6.3, "r2scan_rvv10_gap_without_spin_orbit_coupling_eV": 5.16, "spin_orbit_coupling_included": true, "bare_ionisation_energy_eV": 8.25, "bare_electron_affinity_eV": 1.95}, "fit": "3 cells of HfO₂(101) on 2 of Al₂TiO₅(010), with [010] along [100], in 69.2 Å² and 254 atoms; the film is strained by +2.6% and +0.7% in the plane and −1.5% along its normal", "values": {"valence_offset_eV": 0.07, "conduction_offset_eV": 1.65, "work_of_separation_J_per_m2": 1.85, "shortest_distance_across_A": 1.83, "interface_dipole_eV": -0.7, "alignment": "between types I and II, as the two valence edges are nearly level"}, "standard_errors": {}, "definitions": {"valence_offset_eV": "The film's valence edge less the substrate's.", "conduction_offset_eV": "The film's conduction edge less the substrate's.", "work_of_separation_J_per_m2": "The energy to part the interface into two relaxed slabs, with the film still strained.", "shortest_distance_across_A": "The shortest distance between an atom of the substrate and one of the film.", "interface_dipole_eV": "How far joining raises the film's levels against the substrate's, from where a common vacuum level puts them."}, "search": ["the learned potential PET-MAD, with D3's dispersion, relaxed 32 placings, and has a work of separation of 1.83 J/m² for this one", "Al₂TiO₅ ends, before relaxing and in one cell of its face, in O₂, Al₂ at 0.9 Å, TiO₂ at 1.3 Å, O₂ at 1.9 Å", "HfO₂ ends, before relaxing and in one cell of its face, in O₂, Hf₂ at 0.9 Å, O₂ at 1.6 Å, O₂ at 3.1 Å"], "other_endings": [], "bonding": "shortest distance across 1.83 Å (O–Al, the film's atom first); contacts within 1.17 times their covalent radii and 0.7 Å of both atoms' shortest: O–Al 5.8 per nm² at 1.83–1.89 Å, Hf–O 5.8 per nm² at 2.06–2.21 Å", "structure": {"cell_A": [[3.59, 0.0, 0.0], [0.0, 19.282, 0.0], [0.0, 0.0, 51.2]], "symbols": "O O Al Al Ti O O O O O O Ti Al Al O O O O Al Al Ti O O O O O O Ti Al Al O O O O Al Al Ti O O O O O O Ti Al Al O O O O Al Al Ti O O O O O O Ti Al Al O O O O Al Al Ti O O O O O O Ti Al Al O O O O Al Al Ti O O O O O O Ti Al Al O O O O Al Al Ti O O O O O O Ti Al Al O O O O Al Al Ti O O O O O O Ti Al Al O O O O Hf Hf O O O O Hf Hf O O O O Hf Hf O O O O Hf Hf O O O O Hf Hf O O O O Hf Hf O O O O Hf Hf O O O O Hf Hf O O O O Hf Hf O O O O Hf Hf O O O O Hf Hf O O O O Hf Hf O O O O Hf Hf O O O O Hf Hf O O O O Hf Hf O O O O Hf Hf O O O O Hf Hf O O O O Hf Hf O O O O Hf Hf O O O O Hf Hf O O O O Hf Hf O O", "substrate_atoms": 128, "positions_from_the_learned_potential_A": [[3.59, 3.85, 6.62], [3.59, 0.97, 6.62], [3.59, 9.21, 7.7], [3.59, 5.26, 7.7], [3.59, 2.41, 7.64], [1.79, 5.52, 7.89], [1.79, 8.95, 7.89], [3.59, 7.23, 8.34], [1.79, 2.41, 8.58], [3.59, 4.2, 9.2], [3.59, 0.62, 9.21], [1.79, 7.23, 9.16], [1.79, 0.65, 9.57], [1.79, 4.17, 9.57], [1.79, 5.93, 10.44], [1.79, 8.53, 10.44], [1.79, 3.68, 11.31], [1.79, 1.14, 11.31], [1.8, 9.1, 12.18], [1.8, 5.36, 12.18], [1.8, 2.41, 12.6], [0.0, 5.46, 12.62], [0.0, 9.0, 12.62], [1.8, 7.23, 13.06], [0.0, 2.41, 13.35], [1.8, 4.18, 13.79], [1.8, 0.64, 13.79], [0.0, 7.23, 13.81], [0.0, 0.54, 14.23], [0.0, 4.28, 14.23], [0.0, 5.95, 15.12], [0.0, 8.51, 15.12], [3.59, 3.69, 15.95], [3.59, 1.13, 15.95], [3.59, 9.1, 16.85], [3.59, 5.36, 16.85], [0.0, 2.41, 17.26], [1.8, 5.46, 17.28], [1.8, 9.0, 17.28], [0.0, 7.23, 17.73], [1.8, 2.41, 18.01], [3.59, 4.18, 18.45], [3.59, 0.64, 18.45], [1.8, 7.23, 18.48], [1.8, 0.54, 18.89], [1.8, 4.28, 18.89], [1.84, 5.95, 19.78], [1.83, 8.52, 19.78], [1.84, 3.7, 20.63], [1.78, 1.15, 20.6], [1.86, 9.09, 21.51], [1.9, 5.35, 21.52], [1.85, 2.41, 21.91], [0.1, 5.44, 21.96], [0.07, 8.97, 21.95], [1.88, 7.2, 22.36], [0.05, 2.41, 22.7], [1.97, 4.13, 23.18], [1.73, 0.65, 23.04], [0.08, 7.19, 23.1], [3.5, 0.57, 23.57], [0.21, 4.18, 23.67], [0.34, 5.86, 24.42], [3.4, 8.45, 24.41], [3.59, 13.49, 6.62], [3.59, 10.61, 6.62], [3.59, 18.85, 7.7], [3.59, 14.9, 7.7], [3.59, 12.05, 7.64], [1.79, 15.16, 7.89], [1.79, 18.59, 7.89], [3.59, 16.88, 8.34], [1.79, 12.05, 8.58], [3.59, 13.85, 9.2], [3.59, 10.26, 9.21], [1.79, 16.87, 9.16], [1.79, 10.29, 9.57], [1.79, 13.81, 9.57], [1.79, 15.57, 10.44], [1.79, 18.17, 10.44], [1.79, 13.32, 11.31], [1.79, 10.78, 11.31], [1.8, 18.74, 12.18], [1.8, 15.0, 12.18], [1.8, 12.05, 12.6], [0.0, 15.1, 12.62], [0.0, 18.64, 12.62], [1.8, 16.87, 13.06], [0.0, 12.05, 13.35], [1.8, 13.82, 13.79], [1.8, 10.28, 13.79], [0.0, 16.87, 13.81], [0.0, 10.18, 14.23], [0.0, 13.92, 14.23], [0.0, 15.59, 15.12], [0.0, 18.15, 15.12], [3.59, 13.33, 15.95], [3.59, 10.77, 15.95], [3.59, 18.74, 16.85], [3.59, 15.0, 16.85], [0.0, 12.05, 17.26], [1.8, 15.1, 17.28], [1.8, 18.64, 17.28], [0.0, 16.87, 17.73], [1.8, 12.05, 18.01], [3.59, 13.82, 18.45], [3.59, 10.28, 18.45], [1.8, 16.87, 18.48], [1.8, 10.18, 18.89], [1.8, 13.92, 18.89], [1.75, 15.58, 19.77], [1.75, 18.16, 19.77], [1.76, 13.33, 20.64], [1.8, 10.77, 20.65], [1.71, 18.76, 21.48], [1.69, 15.02, 21.5], [1.75, 12.05, 21.94], [3.49, 15.13, 21.93], [3.5, 18.66, 21.9], [1.71, 16.9, 22.29], [3.54, 12.03, 22.74], [1.63, 13.85, 23.12], [1.85, 10.25, 23.15], [3.52, 16.93, 23.04], [0.07, 10.13, 23.61], [3.4, 13.99, 23.59], [3.13, 15.7, 24.33], [0.27, 18.21, 24.37], [0.74, 14.05, 44.58], [2.54, 17.69, 44.39], [2.55, 15.2, 43.63], [0.75, 18.58, 43.8], [0.75, 16.12, 43.13], [2.54, 0.52, 42.81], [0.75, 18.32, 41.74], [2.54, 15.55, 41.45], [2.54, 0.28, 40.78], [0.75, 16.45, 40.92], [0.75, 14.01, 40.27], [2.54, 17.69, 39.98], [0.75, 16.18, 38.84], [2.54, 0.61, 38.54], [2.54, 17.48, 37.92], [0.75, 14.32, 38.0], [0.74, 18.34, 37.4], [2.54, 15.62, 37.08], [0.75, 14.1, 35.96], [2.54, 17.81, 35.65], [2.54, 15.4, 35.04], [0.75, 18.67, 35.11], [0.74, 16.26, 34.51], [2.54, 13.54, 34.19], [0.75, 18.45, 33.07], [2.54, 15.73, 32.76], [2.54, 0.46, 32.15], [0.75, 16.59, 32.22], [0.74, 14.18, 31.62], [2.54, 17.88, 31.3], [0.85, 16.35, 30.19], [2.5, 13.64, 29.86], [2.54, 17.68, 29.25], [0.7, 14.52, 29.34], [0.76, 18.59, 28.87], [2.74, 15.81, 28.41], [0.98, 14.16, 27.29], [2.57, 18.28, 27.12], [2.81, 15.44, 26.38], [0.71, 18.73, 26.34], [0.98, 16.52, 26.31], [3.1, 13.47, 25.33], [0.74, 7.62, 44.58], [2.54, 11.27, 44.39], [2.55, 8.77, 43.63], [0.75, 12.16, 43.8], [0.75, 9.69, 43.13], [2.54, 13.38, 42.81], [0.75, 11.89, 41.74], [2.54, 9.12, 41.45], [2.54, 13.14, 40.78], [0.75, 10.02, 40.92], [0.75, 7.58, 40.27], [2.54, 11.26, 39.98], [0.75, 9.75, 38.84], [2.54, 13.46, 38.54], [2.54, 11.05, 37.92], [0.75, 7.89, 38.0], [0.74, 11.92, 37.4], [2.54, 9.19, 37.08], [0.75, 7.67, 35.96], [2.54, 11.38, 35.65], [2.54, 8.97, 35.04], [0.75, 12.24, 35.11], [0.74, 9.84, 34.51], [2.54, 7.11, 34.19], [0.75, 12.02, 33.07], [2.54, 9.3, 32.76], [2.54, 13.32, 32.15], [0.75, 10.16, 32.22], [0.74, 7.76, 31.62], [2.54, 11.46, 31.3], [0.74, 9.92, 30.2], [2.5, 7.2, 29.87], [2.36, 11.17, 29.29], [0.71, 8.07, 29.33], [0.58, 12.04, 28.76], [2.51, 9.31, 28.47], [0.67, 8.24, 27.16], [2.32, 11.41, 27.09], [2.56, 9.02, 26.37], [0.5, 12.23, 26.6], [0.4, 10.52, 25.42], [2.38, 7.0, 26.18], [0.74, 1.19, 44.58], [2.54, 4.84, 44.39], [2.55, 2.34, 43.63], [0.75, 5.73, 43.8], [0.75, 3.27, 43.13], [2.54, 6.95, 42.81], [0.75, 5.46, 41.74], [2.54, 2.7, 41.45], [2.54, 6.71, 40.78], [0.75, 3.59, 40.92], [0.75, 1.16, 40.27], [2.54, 4.83, 39.98], [0.75, 3.33, 38.84], [2.54, 7.03, 38.54], [2.54, 4.62, 37.92], [0.75, 1.47, 38.0], [0.74, 5.49, 37.4], [2.54, 2.76, 37.08], [0.75, 1.25, 35.96], [2.54, 4.95, 35.65], [2.54, 2.54, 35.04], [0.75, 5.81, 35.11], [0.74, 3.41, 34.51], [2.54, 0.68, 34.19], [0.75, 5.59, 33.07], [2.54, 2.87, 32.76], [2.54, 6.89, 32.15], [0.75, 3.73, 32.22], [0.74, 1.33, 31.62], [2.54, 5.03, 31.3], [0.8, 3.55, 30.12], [2.55, 0.79, 29.92], [2.47, 4.72, 29.21], [0.75, 1.56, 29.3], [0.67, 5.76, 28.62], [2.67, 2.83, 28.43], [0.94, 1.39, 27.23], [2.39, 4.74, 26.95], [2.41, 2.68, 26.37], [0.62, 5.99, 26.45], [0.58, 3.45, 25.41], [2.98, 1.03, 25.26]], "relaxed_positions_A": [[3.59, 3.85, 6.62], [3.59, 0.97, 6.62], [3.59, 9.21, 7.7], [3.59, 5.26, 7.7], [3.59, 2.41, 7.64], [1.79, 5.52, 7.89], [1.79, 8.95, 7.89], [3.59, 7.23, 8.34], [1.79, 2.41, 8.58], [3.59, 4.2, 9.2], [3.59, 0.62, 9.21], [1.79, 7.23, 9.16], [1.79, 0.65, 9.57], [1.79, 4.17, 9.57], [1.79, 5.93, 10.44], [1.79, 8.53, 10.44], [1.79, 3.68, 11.31], [1.79, 1.14, 11.31], [1.8, 9.1, 12.18], [1.8, 5.36, 12.18], [1.8, 2.41, 12.6], [0.0, 5.46, 12.62], [0.0, 9.0, 12.62], [1.8, 7.23, 13.06], [0.0, 2.41, 13.35], [1.8, 4.18, 13.79], [1.8, 0.64, 13.79], [0.0, 7.23, 13.81], [0.0, 0.54, 14.23], [0.0, 4.28, 14.23], [0.0, 5.95, 15.12], [0.0, 8.51, 15.12], [3.59, 3.69, 15.95], [3.59, 1.13, 15.95], [3.59, 9.1, 16.85], [3.59, 5.36, 16.85], [0.0, 2.41, 17.26], [1.8, 5.46, 17.28], [1.8, 9.0, 17.28], [0.0, 7.23, 17.73], [1.8, 2.41, 18.01], [3.59, 4.18, 18.45], [3.59, 0.64, 18.45], [1.8, 7.23, 18.48], [1.8, 0.54, 18.89], [1.8, 4.28, 18.89], [1.84, 5.95, 19.79], [1.83, 8.52, 19.78], [1.84, 3.7, 20.63], [1.78, 1.15, 20.59], [1.87, 9.1, 21.51], [1.9, 5.35, 21.52], [1.84, 2.41, 21.93], [0.1, 5.45, 21.96], [0.08, 8.97, 21.96], [1.88, 7.2, 22.37], [0.05, 2.4, 22.7], [1.97, 4.13, 23.18], [1.73, 0.65, 23.05], [0.08, 7.18, 23.11], [3.5, 0.57, 23.58], [0.21, 4.19, 23.69], [0.33, 5.87, 24.44], [3.39, 8.45, 24.42], [3.59, 13.49, 6.62], [3.59, 10.61, 6.62], [3.59, 18.85, 7.7], [3.59, 14.9, 7.7], [3.59, 12.05, 7.64], [1.79, 15.16, 7.89], [1.79, 18.59, 7.89], [3.59, 16.88, 8.34], [1.79, 12.05, 8.58], [3.59, 13.85, 9.2], [3.59, 10.26, 9.21], [1.79, 16.87, 9.16], [1.79, 10.29, 9.57], [1.79, 13.81, 9.57], [1.79, 15.57, 10.44], [1.79, 18.17, 10.44], [1.79, 13.32, 11.31], [1.79, 10.78, 11.31], [1.8, 18.74, 12.18], [1.8, 15.0, 12.18], [1.8, 12.05, 12.6], [0.0, 15.1, 12.62], [0.0, 18.64, 12.62], [1.8, 16.87, 13.06], [0.0, 12.05, 13.35], [1.8, 13.82, 13.79], [1.8, 10.28, 13.79], [0.0, 16.87, 13.81], [0.0, 10.18, 14.23], [0.0, 13.92, 14.23], [0.0, 15.59, 15.12], [0.0, 18.15, 15.12], [3.59, 13.33, 15.95], [3.59, 10.77, 15.95], [3.59, 18.74, 16.85], [3.59, 15.0, 16.85], [0.0, 12.05, 17.26], [1.8, 15.1, 17.28], [1.8, 18.64, 17.28], [0.0, 16.87, 17.73], [1.8, 12.05, 18.01], [3.59, 13.82, 18.45], [3.59, 10.28, 18.45], [1.8, 16.87, 18.48], [1.8, 10.18, 18.89], [1.8, 13.92, 18.89], [1.75, 15.58, 19.78], [1.75, 18.16, 19.77], [1.76, 13.32, 20.63], [1.8, 10.77, 20.64], [1.71, 18.77, 21.48], [1.69, 15.01, 21.5], [1.75, 12.05, 21.96], [3.49, 15.12, 21.93], [3.5, 18.66, 21.91], [1.7, 16.9, 22.29], [3.54, 12.03, 22.74], [1.63, 13.84, 23.12], [1.85, 10.25, 23.15], [3.52, 16.93, 23.04], [0.07, 10.12, 23.62], [3.4, 14.0, 23.6], [3.12, 15.7, 24.34], [0.27, 18.2, 24.37], [0.74, 14.06, 44.58], [2.55, 17.7, 44.38], [2.55, 15.21, 43.63], [0.75, 18.59, 43.8], [0.75, 16.13, 43.13], [2.54, 0.53, 42.81], [0.75, 18.33, 41.74], [2.55, 15.56, 41.45], [2.54, 0.29, 40.78], [0.75, 16.46, 40.92], [0.75, 14.02, 40.27], [2.54, 17.7, 39.98], [0.75, 16.19, 38.84], [2.54, 0.62, 38.53], [2.54, 17.49, 37.92], [0.75, 14.33, 38.0], [0.75, 18.35, 37.4], [2.54, 15.63, 37.08], [0.75, 14.11, 35.95], [2.54, 17.82, 35.64], [2.54, 15.41, 35.03], [0.75, 18.68, 35.11], [0.75, 16.27, 34.51], [2.54, 13.55, 34.19], [0.75, 18.46, 33.07], [2.54, 15.74, 32.76], [2.54, 0.47, 32.14], [0.75, 16.6, 32.22], [0.75, 14.19, 31.62], [2.54, 17.9, 31.3], [0.85, 16.37, 30.19], [2.51, 13.64, 29.86], [2.54, 17.69, 29.26], [0.71, 14.53, 29.35], [0.76, 18.6, 28.87], [2.73, 15.81, 28.42], [0.97, 14.17, 27.29], [2.57, 18.28, 27.13], [2.81, 15.44, 26.39], [0.7, 18.73, 26.36], [0.98, 16.52, 26.33], [3.1, 13.46, 25.33], [0.74, 7.63, 44.58], [2.55, 11.28, 44.38], [2.55, 8.78, 43.63], [0.75, 12.17, 43.8], [0.75, 9.7, 43.13], [2.54, 13.39, 42.81], [0.75, 11.9, 41.74], [2.55, 9.13, 41.45], [2.54, 13.15, 40.78], [0.75, 10.03, 40.92], [0.75, 7.6, 40.27], [2.54, 11.27, 39.98], [0.75, 9.76, 38.84], [2.54, 13.47, 38.53], [2.54, 11.06, 37.92], [0.75, 7.9, 38.0], [0.75, 11.93, 37.4], [2.54, 9.2, 37.08], [0.75, 7.68, 35.95], [2.54, 11.39, 35.64], [2.54, 8.98, 35.03], [0.75, 12.25, 35.11], [0.75, 9.85, 34.51], [2.54, 7.12, 34.19], [0.75, 12.03, 33.07], [2.54, 9.31, 32.76], [2.54, 13.33, 32.14], [0.75, 10.17, 32.22], [0.75, 7.77, 31.62], [2.54, 11.47, 31.3], [0.74, 9.93, 30.19], [2.51, 7.21, 29.87], [2.38, 11.18, 29.3], [0.71, 8.08, 29.34], [0.59, 12.05, 28.75], [2.5, 9.31, 28.47], [0.66, 8.25, 27.16], [2.34, 11.41, 27.09], [2.54, 9.04, 26.37], [0.52, 12.24, 26.61], [0.42, 10.51, 25.42], [2.38, 7.02, 26.2], [0.74, 1.2, 44.58], [2.55, 4.85, 44.38], [2.55, 2.35, 43.63], [0.75, 5.74, 43.8], [0.75, 3.28, 43.13], [2.54, 6.96, 42.81], [0.75, 5.47, 41.74], [2.55, 2.71, 41.45], [2.54, 6.72, 40.78], [0.75, 3.6, 40.92], [0.75, 1.17, 40.27], [2.54, 4.84, 39.98], [0.75, 3.34, 38.84], [2.54, 7.04, 38.53], [2.54, 4.63, 37.92], [0.75, 1.48, 38.0], [0.75, 5.5, 37.4], [2.54, 2.77, 37.08], [0.75, 1.26, 35.95], [2.54, 4.96, 35.64], [2.54, 2.55, 35.03], [0.75, 5.82, 35.11], [0.75, 3.42, 34.51], [2.54, 0.69, 34.19], [0.75, 5.6, 33.07], [2.54, 2.88, 32.76], [2.54, 6.9, 32.14], [0.75, 3.74, 32.22], [0.75, 1.34, 31.62], [2.54, 5.04, 31.3], [0.8, 3.56, 30.12], [2.56, 0.79, 29.92], [2.47, 4.72, 29.22], [0.75, 1.56, 29.31], [0.67, 5.78, 28.63], [2.67, 2.83, 28.43], [0.94, 1.4, 27.23], [2.37, 4.74, 26.95], [2.4, 2.68, 26.38], [0.62, 6.03, 26.47], [0.57, 3.43, 25.39], [2.99, 1.02, 25.27]], "largest_force_eV_per_A": 0.011}, "run_times": ["structure search with the learned potential PET-MAD and D3 (254 atoms): 544 s on 16 vCPUs (AMD EPYC).", "r²SCAN+rVV10 potentials and edges of a bulk crystal in our DFT code, 2 runs (6 to 16 atoms): 4 to 7 s each on 16 vCPUs (AMD EPYC).", "HSE06 band edges of a bulk crystal in our DFT code, 2 runs (6 to 16 atoms): 7 to 11 s each on 16 vCPUs (AMD EPYC).", "r²SCAN+rVV10 relaxation of a slab in our DFT code, 3 runs (126 to 254 atoms): 176 to 2,142 s each on 16 vCPUs (Intel Xeon).", "r²SCAN+rVV10 single point of a slab in our DFT code, 3 runs (126 to 254 atoms): 80 to 367 s each on 16 vCPUs (AMD EPYC, Intel Xeon)."]}